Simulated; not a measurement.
{"series": "Adsorption of the hydrides of C, N, O and F on bare GaN(10-10)", "what_changes": "the element", "about": "These values are gathered from the members' own records, and the series may have further members that aren't given here. A pair of members is compared in the methods that have both. The methods disagree on it if two put it in opposite orders, each by more than any stated margin, and it's otherwise too close to tell if one is within that margin. Signs are counted likewise. A percentage is null where the mean size is within the margin. Agreement between methods doesn't show that they're right.", "quantities": [{"quantity": "adsorption energy, in eV", "methods_and_checks": ["Plane-wave PAW DFT, with one adsorbate in a periodic slab's cell. A learned potential proposed the poses, r²SCAN+rVV10 relaxed the best, and the other functionals took its lowest structure, which they relaxed again on metals and left as it was elsewhere, so another form may be lower in them. Each value is for the lowest structure found in which the adsorbate stays whole, counted from the clean slab and the free adsorbate, and is negative for binding. A member that reacted in every start, or in effect in its lowest structure, is missing. Reactions weren't searched for and no barrier was calculated, so a member with no remark on a lower product may be only metastable too. Members can also differ in their cell, as each one's coverage shows, and unlike surfaces in their slab's thickness and in how fully they're ended."], "members": [{"member": "CH4", "note": "1.0 per nm²; no bond to the surface; its class is unchecked against measurements", "r²SCAN+rVV10": -0.28, "rev-vdW-DF2": -0.2, "RPBE-D3": -0.21, "HSE06-D3": -0.29, "ωB97M-V": -0.3}, {"member": "NH3", "note": "1.0 per nm²; N bonded to the surface's Ga at 2.05 Å, hydrogen-bonded; its class is unchecked against measurements", "r²SCAN+rVV10": -1.65, "rev-vdW-DF2": -1.5, "RPBE-D3": -1.39, "HSE06-D3": -1.62, "ωB97M-V": -1.6}], "agreement": {"margin": 0.05, "all methods": {"on_each_member's_sign": {"agree": 2, "disagree": 0}, "on_each_pair's_order": {"agree": 1, "disagree": 0}}, "rev-vdW-DF2 against r²SCAN+rVV10": {"on_each_member's_sign": {"agree": 2, "disagree": 0}, "on_each_pair's_order": {"agree": 1, "disagree": 0}, "mean_difference": 0.115, "mean_absolute_difference_as_percent_of_the_mean_size": 11.9, "mean_absolute_difference_in_changes_between_members_as_percent_of_their_mean_size": 5.1}, "RPBE-D3 against r²SCAN+rVV10": {"on_each_member's_sign": {"agree": 2, "disagree": 0}, "on_each_pair's_order": {"agree": 1, "disagree": 0}, "mean_difference": 0.165, "mean_absolute_difference_as_percent_of_the_mean_size": 17.1, "mean_absolute_difference_in_changes_between_members_as_percent_of_their_mean_size": 13.9}, "HSE06-D3 against r²SCAN+rVV10": {"on_each_member's_sign": {"agree": 2, "disagree": 0}, "on_each_pair's_order": {"agree": 1, "disagree": 0}, "mean_difference": 0.01, "mean_absolute_difference_as_percent_of_the_mean_size": 2.1, "mean_absolute_difference_in_changes_between_members_as_percent_of_their_mean_size": 2.9}, "ωB97M-V against r²SCAN+rVV10": {"on_each_member's_sign": {"agree": 2, "disagree": 0}, "on_each_pair's_order": {"agree": 1, "disagree": 0}, "mean_difference": 0.015, "mean_absolute_difference_as_percent_of_the_mean_size": 3.6, "mean_absolute_difference_in_changes_between_members_as_percent_of_their_mean_size": 5.1}}}]}